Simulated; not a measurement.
{"reaction": "Rh(CH2CHCH2)3 + (CH3)3CNH2 → Rh((CH3)3CNH)(CH2CHCH2)2 + CH3CHCH2", "what": "Protolysis in the gas: the (CH3)3CNH of (CH3)3CNH2 takes the place of CH2CHCH2 on Rh, and that leaves with its H.", "abbreviations": {"CH2CHCH2": "allyl"}, "about": "One reaction of two uncharged molecules in the gas. The first is a precursor for atomic layer or chemical vapour deposition, a fragment of one or the product of its earlier exchanges, and the other a co-reactant, etchant, by-product or radical that it may meet. Such reactions run where doses overlap, and are only analogues of those on a surface. The reaction was listed by rule, so the same pair may react faster in another way, and its molecules may never have been made. Each is taken as a monomer, though some, such as BH3 and many of Al's, dimerise. Formulas show which atoms are joined, and no multiple bonds.", "method": {"program": "PySCF 2.15.1, in Gaussian basis sets with density fitting. Elements beyond Kr have scalar-relativistic core potentials, and lighter ones no relativity.", "search": "The learned potential OrbMol-v2 searched each molecule's shapes, conformers and spins. It sought the path from random guesses with the bonds half made, and by drawing the free molecules together, and followed each saddle down on both sides. Isomers of one complex are taken to interconvert freely.", "structures": "The lowest few forms of each molecule and the lowest path's saddles were relaxed in ωB97X-D3(BJ), in def2-TZVP with def2-SVP on C and H. So were that path's intermediates, and the reactants' complex and the deepest one where the potential binds them by over 34 kJ/mol, in one whole spin. That functional also gave the harmonic vibrations (by finite differences), the dipoles, the Mayer bond orders and the Hirshfeld charges, whose free atoms are spherical, spin-restricted Hartree–Fock ones.", "energies": "Single points on those structures in def2-TZVPD, with no counterpoise correction. ωB97M-V is the main method, and each molecule has the spin that is lowest in it. Open shells are unrestricted, and so is a singlet saddle, pair's complex or molecule with a partly filled d shell, where ωB97X-D3(BJ) finds that lower. Those states were tested for stability only in that functional, from which the others start. The d⁰ molecules of Cr, Ru and Os were tested too, unless a doubt says otherwise, but are taken as open shells only where all four functionals prefer that by 8 kJ/mol or more, since exact exchange favours it. Other singlet molecules are restricted and untested. r²SCAN has no exact exchange, and usually puts barriers too low. Spin–orbit coupling is left out, but for the levels of free O, OH and halogen atoms, which are from separate first-order PBE0 runs in our DFT code.", "thermal_terms": "Ideal gases at 1 bar, of rigid rotors with unscaled harmonic vibrations, each in one conformer. The entropy of modes under about 100 cm⁻¹ is damped by Grimme's formula. All the methods share these terms.", "rates": "Transition-state theory from the free reactants over each saddle, with Eckart's tunnelling. That is in series with their meeting, as hard spheres 5 Å across, and with the products' parting, by detailed balance with such a meeting (or for a single product, with its falling apart at kT/h). They're forward rates, in the limit of high pressure, with any complex in a steady state. An error of 10 kJ/mol changes one eightfold at 300 °C. The shared entropies' error can be tenfold too, and isn't in the spread."}, "known_errors": ["Against measurements on small molecules, ωB97M-V missed three of our five marks. Its reaction enthalpies are off by 7 kJ/mol on average (8%) in 27 cases with no transition metal, which passed, and by 20 (24%) in 14 with one, which missed. Its 16 rates of abstraction are off threefold on average, which passed. Its 12 other rates are off twentyfold, and their changes between like cases by 106%, which missed. The worst are its only two of transition metals: Ti(NMe2)4 with NH3 is ten million times too slow, for no known reason, and Fe(CO)4 with H2, which changes spin, 20,000 times too fast. Its 20 activation energies are off by 7 kJ/mol (42%), which missed. In that order CCSD(T), which lacks that Ti case, is off by 6%, 16%, elevenfold, eightfold and 21%. Four more cases have no calculated rate. Nearly all the rates are of silanes and germanes, and none is of Mo, W, Ru, Rh or Ir, nor of an exchange between centres, a silylation, an addition to an oxo or a transfer of O.", "In 47 random cases with a rate, most of them small, a separate search from other random starts gave one over ten times higher in 1 (2%), by 300,000 times, and over ten times lower in 2.", "DFT refines only the potential's lowest saddle for a stage, unless that fails. "], "molecules": {"Rh(CH2CHCH2)3": {"spin": "singlet", "reacting_bonds": ["Rh–C 2.13 Å, order 0.49; summed over that group's 3 donor atoms, 1.77"], "charges_e": ["Rh +0.39"], "dipole_D": 0.42, "symmetry_number": 1}, "(CH3)3CNH2": {"spin": "singlet", "reacting_bonds": ["H–N 1.02 Å, order 0.99"], "dipole_D": 1.29, "symmetry_number": 1}, "Rh((CH3)3CNH)(CH2CHCH2)2": {"spin": "singlet", "reacting_bonds": ["Rh–N 1.97 Å, order 0.75"], "charges_e": ["Rh +0.40"], "dipole_D": 1.93, "symmetry_number": 1}, "CH3CHCH2": {"spin": "singlet", "reacting_bonds": ["H–C 1.10 Å, order 0.96"], "dipole_D": 0.39, "symmetry_number": 1}}, "reaction_enthalpy_at_298_K_kJ_mol": {"ωB97M-V": 84.2, "PW6B95-D3(BJ)": 77.9, "PBE0-D3(BJ)": 81.7, "r²SCAN-D4": 71.2, "range": "13.0 kJ/mol, 17% of their mean size", "signs": "agree"}, "of_which_zero_point_kJ_mol": -6.0, "reaction_entropy_at_298_K_J_mol_K": 14.0, "ωB97M-V_reaction_free_energy_at_1_bar_kJ_mol": {"100 °C": 79.7, "200 °C": 79.3, "300 °C": 79.1, "400 °C": 79.1}, "paths": [{"whole_spin": "singlet", "tries": 188, "path": "The lowest found. A lower one may exist.", "stages": [{"saddle_between": "the reactants' complex and the products' complex, by descents on the potential, whose saddle is like this one", "imaginary_mode_cm-1": "1111i", "enthalpy_over_the_free_reactants_at_298_K_kJ_mol": {"ωB97M-V": 87.9, "PW6B95-D3(BJ)": 82.0, "PBE0-D3(BJ)": 74.3, "r²SCAN-D4": 62.3, "range": "25.6 kJ/mol, 33% of their mean size", "signs": "agree"}, "of_which_zero_point_kJ_mol": -4.9, "entropy_at_298_K_J_mol_K": -201.9, "parting": ["Rh–C 2.36 Å, order 0.45; summed over that group's 3 donor atoms, 0.65", "H–N 1.45 Å, order 0.28"], "forming": ["Rh–N 2.11 Å, order 0.50", "H–C 1.29 Å, order 0.67"], "charge_on_the_first_reactants_atoms_e": 0.07, "structure_Å": "Rh 0.00 0.00 0.00; C -0.15 1.26 1.99; H 0.48 0.66 2.65; H 0.27 2.23 1.70; C -1.52 1.18 2.10; H -2.10 1.97 1.60; C -2.28 0.08 2.61; H -3.32 0.30 2.87; H -1.77 -0.56 3.34; C 0.56 -1.62 -1.26; H -0.30 -2.29 -1.35; H 1.06 -1.42 -2.21; C 1.36 -1.65 -0.08; H 2.41 -1.35 -0.14; C 0.74 -1.70 1.18; H 1.36 -1.51 2.06; H -0.15 -2.30 1.36; C 1.73 1.28 -0.35; H 2.71 0.83 -0.56; H 1.75 2.06 0.42; C 0.81 1.37 -1.42; H 1.05 0.89 -2.38; C -0.52 1.77 -1.19; H -0.74 2.55 -0.45; H -1.23 1.71 -2.02; C -2.64 -1.02 -2.21; H -2.28 -2.05 -2.39; H -1.85 -0.33 -2.50; H -3.52 -0.86 -2.87; C -3.02 -0.83 -0.73; C -4.05 -1.91 -0.35; H -4.35 -1.80 0.71; H -4.96 -1.83 -0.97; H -3.63 -2.92 -0.49; C -3.67 0.55 -0.54; H -4.05 0.66 0.49; H -4.51 0.68 -1.23; H -2.95 1.35 -0.72; N -1.86 -0.98 0.17; H -1.67 -1.98 0.20; H -2.26 -0.57 1.50"}], "lowest_complexes_found": [{"what": "the products' complex", "enthalpy_over_the_free_reactants_at_298_K_kJ_mol": {"ωB97M-V": 51.7, "PW6B95-D3(BJ)": 51.5, "PBE0-D3(BJ)": 55.4, "r²SCAN-D4": 47.5, "range": "7.9 kJ/mol, 15% of their mean size", "signs": "agree"}, "entropy_at_298_K_J_mol_K": -194.0, "parting": ["Rh–C 2.26 Å, order 0.49; summed over that group's 3 donor atoms, 0.97", "H–N 4.69 Å, order 0.00"], "forming": ["Rh–N 2.09 Å, order 0.65", "H–C 1.10 Å, order 0.96"], "charge_on_the_first_reactants_atoms_e": 0.25}]}], "rates": {"°C": [100, 200, 300, 400], "log10_rate_constant_cm3_per_molecule_and_s": {"ωB97M-V": [-29.0, -26.4, -24.6, -23.4], "PW6B95-D3(BJ)": [-28.2, -25.7, -24.1, -22.9], "PBE0-D3(BJ)": [-27.4, -25.1, -23.5, -22.4], "r²SCAN-D4": [-25.7, -23.7, -22.4, -21.5], "range": [3.3, 2.7, 2.2, 1.9]}, "ωB97M-V_log10_chance_per_collision": [-19.5, -16.9, -15.2, -14.0], "ωB97M-V_limited_at_300_°C_by": "a saddle", "ωB97M-V_tunnelling_factor_at_the_highest_saddle": [1.8, 1.5, 1.3, 1.2]}, "run_times": ["search over shapes, conformers and spins, with the learned potential OrbMol-v2, 2 runs (25 to 32 atoms): 241 to 258 s each on 16 vCPUs (AMD EPYC).", "ωB97X-D3(BJ) relaxations and vibrations, and single points in four functionals, in PySCF (25 atoms): 2,402 s on 8 vCPUs (AMD EPYC).", "search over shapes, conformers and spins, with the learned potential OrbMol-v2, 2 runs (9 to 16 atoms): 29 to 31 s each on 4 vCPUs (AMD EPYC).", "ωB97X-D3(BJ) relaxations and vibrations, and single points in four functionals, in PySCF, 2 runs (9 to 16 atoms): 117 to 340 s each on 4 vCPUs (AMD EPYC).", "ωB97X-D3(BJ) relaxations and vibrations, and single points in four functionals, in PySCF (32 atoms): 7,010 s on 16 vCPUs (Intel Xeon).", "search for a reaction's path, with the learned potential OrbMol-v2, 2 runs (41 atoms): 3,098 to 3,398 s each on 16 vCPUs (AMD EPYC).", "ωB97X-D3(BJ) saddle search and vibrations, and single points in four functionals, in PySCF (41 atoms): 7,919 s on 16 vCPUs (AMD EPYC).", "ωB97X-D3(BJ) relaxation of a complex, its vibrations, and single points in four functionals, in PySCF (41 atoms): 8,714 s on 16 vCPUs (AMD EPYC)."]}